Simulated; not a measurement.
{"formula": "LiAgAt2", "space_group": "P3m1", "property": "relaxed structure and formation energy", "method": {"name": "r²SCAN+rVV10", "program": "our DFT code", "known_error": "On compounds with a large volume per atom in our tests, it missed measured formation enthalpies by 0.06 eV per atom and volumes by 1.7% on average."}, "notes": ["A learned potential took the relaxation's first steps, and DFT finished it. No distortion of lower symmetry was looked for, except any that an order of spins or orbitals brings, so the crystal may be unstable against one.", "The values with spin–orbit coupling rest on a further run, with no atom moved. All the others leave it out. In our tests on six compounds, our DFT code and VASP differed by 0.01 eV per atom on average in the coupling's effect on the formation energy.", "The hull is built from a list of measured and predicted phases of these elements, in the same method. Most of those were relaxed by a learned potential and then loosely by DFT, which in a few left the potential's cell as it was.", "A label such as At1 counts that element's sites, in the structure's order.", "The formation energy is relative to bcc Li, fcc Ag and solid At₂ (a calculated form, as the solid has never been made).", "Our list of phases has no other structure of this formula, so none was compared.", "Nearly all the compounds of At from which the hull is built are copies of like elements' compounds, so a missing competing phase is likelier than usual.", "Spin–orbit coupling, left out unless a result names it, is strong in At. In our r²SCAN tests it raised four astatides' formation energies by 0.2 eV per At atom, lowered KAtF₄'s by as much, and narrowed the astatides' gaps by up to 0.9 eV.", "Astatine has no stable isotope, so this crystal is radioactive.", "The gap in r²SCAN+rVV10 is typically 20 to 30% too narrow, by our tests.", "With spin–orbit coupling a gap in r²SCAN+rVV10 is usually too narrow, so it needn't be nearer the real one than the gap without."], "values": {"formation_energy_eV_per_atom": -0.61, "energy_above_hull_meV_per_atom": 40, "band_gap_eV": 1.71, "gap_is_direct": true, "least_direct_gap_eV": 1.71, "density_g_per_cm3": 6.09, "volume_Å3_per_atom": 36.46, "magnetic_order": "none", "formation_energy_with_spin_orbit_eV_per_atom": -0.501, "band_gap_with_spin_orbit_eV": 1.01, "least_direct_gap_with_spin_orbit_eV": 1.01, "dimensions_of_bonding": 3, "is_polar": true, "nearest_neighbours_Å": {"Li–At": 2.84, "Ag–At": 2.9}, "neighbours": {"Li": "4 At (3 at 2.84 and 1 at 2.85 Å) [LiAt₄ tetrahedron]", "Ag": "4 At (1 at 2.90 and 3 at 2.91 Å) [AgAt₄ tetrahedron]", "At1": "1 Li at 2.85 Å and 3 Ag at 2.91 Å", "At2": "3 Li at 2.84 Å and 1 Ag at 2.90 Å"}, "lowest_mixture_of_other_formulas": [{"formula": "AgAt", "space_group": "P6_3mc", "share_of_atoms": 0.5, "formation_energy_eV_per_atom": -0.152, "structure_is_by_analogy": true}, {"formula": "LiAt", "space_group": "P6_3/mmc", "share_of_atoms": 0.5, "formation_energy_eV_per_atom": -1.147, "structure_is_by_analogy": true}], "energy_above_that_mixture_meV_per_atom": 40}, "structure": {"cell": {"a": 4.705, "c": 7.609}, "sites": [["Li", "1a", 0, 0, 0], ["Ag", "1b", "1/3", "2/3", 0.4891], ["At", "1a", 0, 0, 0.6249], ["At", "1b", "1/3", "2/3", 0.1079]], "relaxed_in": "r²SCAN+rVV10", "before_relaxation": {"source": "a guess, made by putting other elements into another crystal's structure, with its cell estimated from like compounds, by learned potentials and a fit to DFT's volumes", "space_group": "P3m1", "cell": {"a": 4.728, "c": 7.698}, "sites": [["Li", "1a", 0, 0, 0], ["Ag", "1b", "1/3", "2/3", 0.4899], ["At", "1a", 0, 0, 0.6261], ["At", "1b", "1/3", "2/3", 0.1141]]}}, "notes_on_the_results": {"notes": ["The relaxed crystal is itself among the listed phases, one built by analogy with a form of LiAgI₂.", "No moments survive from a start with parallel spins.", "The band gap is direct, at Γ."]}, "run_times": {"relaxation_and_ground_state": ["The learned potential PET-MAD, first guess at the structure, which DFT may not use (4 atoms): 19 s on 4 vCPUs (AMD EPYC).", "Our DFT code, r²SCAN+rVV10 single point, 2 runs (4 atoms, 75 k-points): 19 s and 37 s (spin-polarised) on 4 vCPUs (Intel Xeon).", "Our DFT code, r²SCAN+rVV10 relaxation, 2 runs (4 atoms): 2.0 min (320 k-points, 6 steps) and 6.4 min (75 k-points, 26 steps) on 4 vCPUs (Intel Xeon).", "Our DFT code, r²SCAN+rVV10 single point with band energies, 2 runs (4 atoms, 75 k-points): 21 s (bands at 7 k-points) and 37 s (bands at 68 k-points) on 4 vCPUs (Intel Xeon).", "Our DFT code, r²SCAN+rVV10+SOC single point with band energies (4 atoms, 75 k-points, bands at 6 k-points): 78 s on 4 vCPUs (Intel Xeon).", "Our DFT code, r²SCAN+rVV10+SOC single point with band energies (4 atoms, 75 k-points, with a search for the band edges over many further k-points): 50 s on 16 vCPUs (Intel Xeon).", "Together these used 61 vCPU-minutes."]}}